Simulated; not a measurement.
{"material": "amorphous Ta₄₅Si₃₅Ti₁₀Y₁₀ oxide", "family": "silicate, aluminate and oxynitride glasses", "design": {"Al": 0, "Mg": 0, "Sr": 0, "La": 0, "Y": 10, "Sc": 0, "Ta": 45, "Ti": 10, "nitrogen": 0}, "nominal_atomic_percent": {"Ta": 14.17, "Si": 11.02, "Ti": 3.15, "Y": 3.15, "O": 68.5}, "method": "One small cell of this glass, which a learned potential quenched from the melt. r²SCAN in the DFT code relaxed the atoms without spin, in a cell whose volume the potential had set, and HSE06 was run on the result. A gap lies between a cell's highest filled and lowest empty levels at Γ, so tail and defect states count. The formation energy is from the elements' crystals and O₂ and N₂ molecules, with no correction. The quench is many orders of magnitude faster than any real melt's, and the glass has no hydrogen or pores, so a deposited film may be denser or lighter. This composition may crystallise or unmix when it is really melted.", "check_against_measurements": "None of these values has been checked against measurements.", "atoms_in_the_cell": {"O": 57, "Si": 9, "Ta": 12, "Ti": 3, "Y": 2}, "shows_crystalline_order": false, "formation_energy_ev_per_atom": -3.019, "r2scan_gap_ev": 3.462, "hse06_gap_ev": 4.705, "relaxation": {"converged": true, "steps": 10, "energy_change_ev": -0.251, "largest_force_left_ev_per_angstrom": 0.031}, "structure_from_the_learned_potential": {"cubic_cell_side_angstrom": 10.726, "positions_angstrom": {"O": [[4.94, 10.123, 2.69], [4.746, 0.783, 8.283], [5.787, 8.877, 6.23], [6.065, 2.643, 1.614], [8.933, 2.578, 4.132], [7.007, 8.998, 3.861], [7.387, 3.877, 10.068], [5.372, 3.14, 5.862], [7.619, 7.085, 7.223], [6.997, 4.392, 7.606], [6.992, 1.431, 9.396], [9.794, 0.057, 6.984], [1.959, 6.801, 4.088], [0.596, 9.034, 8.435], [5.492, 10.556, 10.698], [2.697, 9.694, 7.077], [4.59, 2.353, 10.371], [4.135, 7.855, 8.231], [9.612, 1.853, 9.216], [6.28, 6.733, 9.29], [2.882, 3.827, 1.395], [1.906, 6.839, 9.255], [0.235, 2.458, 5.989], [7.215, 4.746, 4.889], [6.476, 1.269, 4.154], [1.113, 9.263, 4.179], [8.276, 9.27, 8.766], [8.136, 3.761, 1.908], [8.289, 0.835, 1.766], [9.782, 8.465, 5.744], [4.524, 0.587, 5.461], [8.395, 6.451, 10.487], [4.216, 2.46, 3.503], [0.568, 4.942, 10.251], [7.568, 6.732, 2.486], [1.89, 1.096, 8.717], [8.076, 2.084, 6.792], [7.624, 8.752, 1.176], [2.695, 8.599, 2.152], [9.683, 0.022, 4.362], [0.041, 4.579, 2.428], [1.379, 6.496, 6.729], [2.753, 2.242, 6.305], [3.764, 8.642, 4.51], [10.314, 5.797, 4.971], [5.241, 5.799, 6.383], [10.369, 10.396, 10.603], [5.992, 5.236, 1.005], [9.85, 6.874, 8.287], [1.376, 4.021, 7.762], [0.651, 2.214, 0.624], [9.502, 8.447, 3.127], [1.852, 4.437, 5.181], [2.947, 9.428, 10.176], [5.077, 7.981, 0.807], [9.384, 4.425, 8.402], [3.215, 0.743, 1.368]], "Si": [[7.939, 8.31, 2.737], [5.413, 1.114, 9.721], [1.152, 5.93, 5.206], [2.366, 8.322, 3.719], [10.23, 9.214, 4.375], [5.118, 1.979, 4.769], [1.569, 3.335, 6.306], [6.247, 4.506, 6.116], [6.888, 3.896, 0.885]], "Ta": [[5.312, 9.721, 4.506], [3.97, 9.562, 1.059], [0.699, 5.708, 8.421], [3.127, 0.713, 7.364], [0.998, 3.98, 1.029], [8.126, 5.926, 8.671], [4.055, 2.358, 1.559], [8.171, 2.835, 8.545], [5.669, 7.37, 7.349], [9.682, 8.956, 7.617], [9.471, 1.433, 5.643], [6.662, 6.981, 0.554]], "Ti": [[7.698, 2.019, 2.843], [0.419, 1.057, 9.928], [2.423, 8.534, 8.679]], "Y": [[8.884, 5.1, 3.591], [8.186, 10.482, 10.601]]}}, "structure_relaxed_by_dft": {"cubic_cell_side_angstrom": 10.726, "positions_angstrom": {"O": [[4.939, 10.085, 2.683], [4.707, 0.752, 8.305], [5.805, 8.808, 6.183], [6.042, 2.657, 1.613], [8.886, 2.544, 4.15], [7.026, 9.017, 3.835], [7.44, 3.875, 10.117], [5.364, 3.128, 5.846], [7.624, 7.01, 7.208], [6.946, 4.351, 7.649], [6.938, 1.457, 9.372], [9.882, 0.09, 7.005], [2.034, 6.805, 4.076], [0.629, 9.014, 8.479], [5.506, 10.584, 10.72], [2.668, 9.705, 7.094], [4.551, 2.354, 10.38], [4.135, 7.843, 8.212], [9.545, 1.839, 9.26], [6.297, 6.729, 9.272], [2.843, 3.792, 1.432], [1.947, 6.81, 9.253], [0.206, 2.555, 5.984], [7.222, 4.763, 4.955], [6.434, 1.198, 4.156], [1.12, 9.241, 4.153], [8.324, 9.27, 8.762], [8.117, 3.744, 1.955], [8.243, 0.809, 1.815], [9.803, 8.496, 5.747], [4.511, 0.568, 5.508], [8.401, 6.469, 10.484], [4.209, 2.381, 3.501], [0.563, 4.914, 10.218], [7.593, 6.748, 2.473], [1.845, 1.086, 8.729], [8.087, 2.059, 6.811], [7.614, 8.757, 1.148], [2.737, 8.606, 2.152], [9.74, 0.043, 4.397], [0.012, 4.614, 2.382], [1.358, 6.491, 6.708], [2.703, 2.194, 6.247], [3.765, 8.724, 4.527], [10.365, 5.823, 4.883], [5.208, 5.78, 6.405], [10.354, 10.44, 10.624], [6.021, 5.261, 1.024], [9.871, 6.864, 8.287], [1.44, 4.036, 7.748], [0.56, 2.22, 0.684], [9.508, 8.491, 3.109], [1.898, 4.451, 5.163], [2.938, 9.449, 10.151], [5.091, 7.997, 0.727], [9.362, 4.405, 8.358], [3.21, 0.734, 1.341]], "Si": [[7.95, 8.33, 2.708], [5.375, 1.129, 9.727], [1.191, 5.937, 5.168], [2.395, 8.335, 3.721], [10.239, 9.224, 4.368], [5.094, 1.943, 4.786], [1.597, 3.357, 6.293], [6.232, 4.49, 6.143], [6.896, 3.904, 0.912]], "Ta": [[5.35, 9.758, 4.494], [3.995, 9.55, 1.05], [0.741, 5.727, 8.397], [3.081, 0.711, 7.398], [0.972, 3.992, 1.024], [8.154, 5.93, 8.669], [4.03, 2.351, 1.566], [8.139, 2.842, 8.542], [5.678, 7.343, 7.334], [9.748, 8.997, 7.611], [9.499, 1.458, 5.655], [6.689, 6.98, 0.536]], "Ti": [[7.658, 2.009, 2.847], [0.371, 1.085, 9.964], [2.468, 8.522, 8.685]], "Y": [[8.868, 5.079, 3.631], [8.134, 10.509, 10.563]]}}, "run_times": ["a learned potential's quench at 7 K/ps in LAMMPS, 4 melts to a run, 4 runs (397 to 400 atoms): 2,317 to 2,674 s each on 4 vCPUs (Intel Xeon).", "a learned potential's quench of 6 small cells in LAMMPS (79 atoms): 206 s on 4 vCPUs (AMD EPYC).", "r²SCAN relaxation, 6 runs (79 to 83 atoms): 44 to 163 s each on 16 vCPUs (AMD EPYC).", "r²SCAN single point, 6 runs (79 to 83 atoms): 7 to 12 s each on 16 vCPUs (AMD EPYC).", "HSE06 single point, 6 runs (79 to 83 atoms): 17 to 29 s each on 16 vCPUs (AMD EPYC)."]}